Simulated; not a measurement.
{"material": "P-3m1 SiTe₂(01-11) on Pbam PbZrO₃(011)", "family": "metals on semiconductors and insulators", "design": {"substrate": "PbZrO3", "film": "SiTe2", "fit": 1}, "method": "One abrupt interface between two stoichiometric slabs in vacuum, at 0 K, with the film strained to the substrate. Indices are on the axes of each space group's standard setting. Each crystal was relaxed beforehand in r²SCAN+rVV10 in VASP. The learned potential PET-MAD ranked its faces and endings, and with D3 chose the arrangement, and but for magnetic metals and some other magnets set the film's thinning and inner displacements and each slab's far face, which DFT holds as they are. r²SCAN+rVV10 in our DFT code (PAW, 480 eV, dipole correction) relaxed up to 6 Å on each side of the interface, and the same atoms of each slab alone, for up to three pairs of endings. The values are those of the pair with the highest work of separation less the cost of its two cuts, which is the potential's less what the bare slabs gain in DFT. Band edges are those of the unstrained bulk crystals in HSE06, plus any spin–orbit shift from r²SCAN in VASP, lined up by the atoms' potentials in each slab's middle, and followed to the interface along any field there.", "check_against_measurements": {"summary": "The barriers were compared with published measurements on 249 pairs, whatever face was measured and with a pair's two barriers related by its measured gap, and were 0.45 eV off for electrons and 0.53 for holes (root mean square), with the largest misses on wide gaps. Their differences between two substrates under one metal beat predicting none, though for electrons only narrowly without the gaps of over 5 eV, but those between two metals on one substrate didn't: they were 0.44 eV off against 0.38, though 70% of those measured at 0.2 eV or more had the right sign. The works were compared with those of 62 pairs, mostly from liquid drops on ceramics or glass and then raised by 28% (the median by which the solid metals' calculated surface energies exceed their liquids' measured surface tensions), and were 0.76 J/m² too high on average, most of all on nitrides, SiC and diamond, and their differences were worse than predicting none (1.04 against 0.54 J/m²). The dipole is unchecked. Where two metals' barriers were calculated to differ by 0.65 eV or more, the measured difference was typically a third of that, so a ranking of metals is the calculation's, and may not hold in real contacts. The 25 electron barriers that were calculated at 0.6 eV or less, with 1.5 eV or more for holes, were 0.5 eV too low on average. About a fifth of the library was added after this comparison: most of its magnets, ordered alloys and semimetals, every crystal of over 24 atoms, and those with Pr, Nd or a noble gas. Eleven electron barriers with those metals, seven of them Cr's, were then 0.77 eV off, or 0.43 without Cr on BN, which was 2.2 eV too low. Three more were stopped unfinished.", "properties": {"electron barrier": {"bar": "missed, with an error in a change of substrate of 0.63 eV, against a bar of 0.40 and 1.31 for predicting no change", "least_change_taken_as_resolved": "0.65 eV"}, "hole barrier": {"bar": "missed, with an error in a change of substrate of 0.80 eV, against a bar of 0.40 and 1.71 for predicting no change", "least_change_taken_as_resolved": "0.8 eV"}}, "failed": {"a barrier's change between two metals on one substrate": "an error of 0.44 eV, against a bar of 0.40 and 0.38 for predicting no change", "work of separation": "an error in a change of 1.04 J/m², against a bar of 0.45 and 0.54 for predicting no change"}}, "known_limit": "Against measurements of liquid metals on crystals with a gap, this method's works of separation did worse than predicting no change. They are those of ideal, clean faces, and can be many times the measured ones, above all on diamond, SiC and nitrides.", "warnings": ["Only those faces of PbZrO₃ that have small cells were tried, so it may have one of lower energy.", "Nothing tests how far the two crystals would react in time, or whether this interface could be grown. Other faces, endings or oxygen contents can give very different values."], "caution": "Some of these results are doubtful; see the notes after them.", "substrate": {"formula": "PbZrO3", "space_group": "Pbam", "lattice_lengths_A": [5.88, 11.804, 8.193], "face": "(011)", "cells_in_the_ending": 1, "outer_planes_before_relaxing": "O, O at 0.4 Å, Pb₂Zr₂O at 1.1 Å, O at 1.4 Å (the cut goes through a plane of O₂, and leaves it partly filled, with O)", "on_the_relaxed_bare_face": "each element's outermost atom lies at a depth of 0.0 Å for O, 0.8 Å for Pb and 1.5 Å for Zr", "hse06_gap_eV": 3.53, "r2scan_rvv10_gap_without_spin_orbit_coupling_eV": 3.12, "spin_orbit_coupling_included": true, "bare_ionisation_energy_eV": 6.68, "bare_electron_affinity_eV": 3.15}, "film": {"formula": "SiTe2", "space_group": "P-3m1", "lattice_lengths_A": [3.786, 3.786, 6.783], "face": "(01-11)", "cells_in_the_ending": 1, "outer_planes_before_relaxing": "SiTe, Te at 0.6 Å, SiTe at 3.1 Å", "on_the_relaxed_bare_face": "each element's outermost atom lies at a depth of 0.0 Å for Te and 1.2 Å for Si", "note": "The lattice lengths are the unstrained crystal's, and the bare levels the strained film's.", "bare_work_function_eV": 4.84}, "fit": "6 cells of SiTe₂(01-11) on 2 of PbZrO₃(011), with [5-1-4-3] along [100], in 169.0 Å² and 312 atoms; the film is strained by +1.9% and −3.1% in the plane and +0.5% along its normal", "values": {"electron_barrier_eV": 1.97, "hole_barrier_eV": 1.57, "work_of_separation_J_per_m2": 0.63, "shortest_distance_across_A": 1.59, "interface_dipole_eV": -0.27}, "standard_errors": {}, "definitions": {"electron_barrier_eV": "The substrate's conduction edge less the Fermi level.", "hole_barrier_eV": "The Fermi level less the substrate's valence edge.", "work_of_separation_J_per_m2": "The energy to part the interface into two relaxed slabs, with the film still strained.", "shortest_distance_across_A": "The shortest distance between an atom of the substrate and one of the film.", "interface_dipole_eV": "How far joining raises the film's levels against the substrate's, from where a common vacuum level puts them."}, "search": ["the learned potential PET-MAD, with D3's dispersion, relaxed 32 placings, and has a work of separation of 0.67 J/m² for this one", "PbZrO₃ ends, before relaxing and in one cell of its face, in O, O at 0.4 Å, Pb₂Zr₂O at 1.1 Å, O at 1.4 Å (the cut goes through a plane of O₂, and leaves it partly filled, with O)", "SiTe₂ ends, before relaxing and in one cell of its face, in SiTe, Te at 0.6 Å, SiTe at 3.1 Å"], "other_endings": [], "bonding": "shortest distance across 1.59 Å (Si–O, the film's atom first); contacts within 1.17 times their covalent radii and 0.7 Å of both atoms' shortest: Si–O 1.2 per nm² at 1.59–1.60 Å, Te–Zr 2.4 per nm² at 3.13–3.35 Å, Te–Pb 1.8 per nm² at 3.24–3.32 Å", "structure": {"cell_A": [[-11.761, 0.0, 0.0], [-5.88, -14.369, 0.0], [0.0, 0.0, 46.08]], "symbols": "O O O Pb Zr Zr Pb O O O O O O Pb Zr Zr Pb O O O O O O Pb Zr Zr Pb O O O O O O Pb Zr Zr Pb O O O O O O Pb Zr Zr Pb O O O O O O Pb Zr Zr Pb O O O O O O Pb Zr Zr Pb O O O O O O Pb Zr Zr Pb O O O O O O Pb Zr Zr Pb O O O O O O Pb Zr Zr Pb O O O O O O Pb Zr Zr Pb O O O O O O Pb Zr Zr Pb O O O O O O Pb Zr Zr Pb O O O O O O Pb Zr Zr Pb O O O O O O Pb Zr Zr Pb O O O O O O Pb Zr Zr Pb O O O O O O Pb Zr Zr Pb O O O O O O Pb Zr Zr Pb O O O O O O Pb Zr Zr Pb O O O O O O Pb Zr Zr Pb O O O O O O Pb Zr Zr Pb O O O O O O Pb Zr Zr Pb O O O O O O Pb Zr Zr Pb O O O O O O Pb Zr Zr Pb O O O Te Si Te Te Si Te Te Si Te Te Si Te Te Si Te Te Si Te Te Si Te Te Si Te Te Si Te Te Si Te Te Si Te Te Si Te Te Si Te Te Si Te Te Si Te Te Si Te Te Si Te Te Si Te Te Si Te Te Si Te Te Si Te Te Si Te Te Si Te Te Si Te", "substrate_atoms": 240, "positions_from_the_learned_potential_A": [[-9.8, -3.59, 6.6], [-10.87, -11.04, 6.91], [-7.19, -13.15, 8.02], [-9.77, -5.68, 7.34], [-10.31, -9.65, 8.17], [-10.24, -2.56, 8.17], [-10.97, -13.14, 7.35], [-7.75, -5.82, 8.26], [-8.64, -8.62, 8.22], [-11.67, -8.39, 8.75], [-8.91, -1.34, 8.92], [-11.94, -1.64, 8.6], [-10.38, -4.22, 9.3], [-7.46, -11.25, 9.53], [-7.45, -7.46, 9.44], [-7.33, -0.22, 9.46], [-7.2, -4.06, 9.71], [-9.88, -10.86, 9.71], [-11.35, -13.56, 10.11], [-8.4, -13.09, 10.55], [-9.09, -6.6, 10.65], [-6.23, -6.11, 10.67], [-7.68, -8.91, 11.07], [-10.62, -1.32, 11.33], [-10.29, -5.07, 11.26], [-10.28, -12.25, 11.23], [-10.03, -8.58, 11.38], [-7.12, -1.17, 11.42], [-11.7, -3.62, 11.86], [-8.75, -3.82, 11.88], [-11.83, -11.19, 12.1], [-8.89, -11.22, 12.51], [-10.14, -13.74, 12.71], [-7.11, -6.27, 12.9], [-7.4, -2.65, 12.92], [-7.3, -9.84, 12.92], [-7.63, -13.4, 12.94], [-10.59, -5.94, 13.13], [-9.0, -8.58, 13.47], [-6.06, -8.36, 13.63], [-11.58, -1.69, 13.91], [-8.64, -1.47, 14.06], [-7.06, -4.11, 14.4], [-10.01, -11.02, 14.59], [-10.34, -0.21, 14.61], [-10.24, -7.4, 14.61], [-10.53, -3.78, 14.63], [-7.5, -10.68, 14.83], [-8.82, -13.16, 15.13], [-11.76, -13.27, 15.3], [-8.82, -6.3, 15.6], [-11.76, -6.42, 15.77], [-10.44, -8.89, 16.07], [-7.59, -1.43, 16.27], [-7.3, -12.17, 16.28], [-7.4, -4.99, 16.29], [-7.07, -8.55, 16.31], [-10.0, -1.09, 16.5], [-11.58, -3.73, 16.84], [-8.64, -3.51, 16.99], [-9.0, -11.21, 17.27], [-6.06, -10.99, 17.43], [-7.64, -13.63, 17.77], [-10.57, -6.17, 17.96], [-10.24, -9.73, 17.98], [-10.34, -2.55, 17.98], [-10.05, -13.3, 18.0], [-7.2, -5.84, 18.19], [-11.76, -8.31, 18.49], [-8.82, -8.43, 18.66], [-11.76, -1.45, 18.97], [-8.82, -1.57, 19.14], [-10.14, -4.04, 19.44], [-7.11, -10.95, 19.63], [-7.4, -7.32, 19.65], [-7.3, -0.14, 19.66], [-7.63, -3.7, 19.67], [-10.59, -10.61, 19.86], [-9.0, -13.25, 20.21], [-6.06, -13.03, 20.36], [-11.58, -6.37, 20.64], [-8.64, -6.14, 20.79], [-7.06, -8.79, 21.13], [-10.01, -1.32, 21.32], [-10.34, -4.89, 21.34], [-10.24, -12.07, 21.35], [-10.53, -8.45, 21.36], [-7.43, -1.01, 21.53], [-8.79, -3.47, 21.77], [-11.7, -3.54, 22.15], [-8.87, -10.94, 22.38], [-11.8, -11.13, 22.46], [-10.54, -13.62, 22.72], [-7.64, -6.18, 22.92], [-7.31, -2.5, 23.01], [-7.35, -9.71, 23.01], [-7.02, -13.41, 22.93], [-9.99, -5.85, 23.16], [-11.45, -8.58, 23.55], [-8.58, -8.21, 23.7], [-9.16, -1.55, 23.7], [-6.23, -1.25, 24.18], [-7.82, -3.9, 24.52], [-10.42, -10.65, 24.68], [-10.21, -0.06, 24.76], [-10.28, -7.24, 24.76], [-10.22, -3.4, 24.66], [-7.03, -10.67, 24.9], [-11.71, -13.02, 25.28], [-8.77, -13.21, 25.13], [-11.98, -6.36, 25.51], [-9.02, -6.11, 25.91], [-10.13, -8.78, 26.06], [-6.91, -1.23, 26.6], [-7.53, -12.17, 26.19], [-7.4, -4.99, 26.15], [-8.08, -8.81, 26.91], [-10.36, -1.52, 26.2], [-6.38, -3.37, 26.86], [-8.56, -10.92, 27.23], [-3.92, -3.59, 6.6], [-4.99, -11.04, 6.91], [-13.07, -13.15, 8.02], [-3.89, -5.68, 7.34], [-4.43, -9.65, 8.17], [-4.36, -2.56, 8.17], [-16.85, -13.14, 7.35], [-13.64, -5.82, 8.26], [-14.53, -8.62, 8.22], [-5.79, -8.39, 8.75], [-3.03, -1.34, 8.92], [-6.06, -1.64, 8.6], [-4.5, -4.22, 9.3], [-13.34, -11.25, 9.53], [-13.33, -7.46, 9.44], [-1.45, -0.22, 9.46], [-13.08, -4.06, 9.71], [-15.76, -10.86, 9.71], [-17.23, -13.56, 10.11], [-14.28, -13.09, 10.55], [-3.21, -6.6, 10.65], [-12.11, -6.11, 10.67], [-13.56, -8.91, 11.07], [-4.74, -1.32, 11.33], [-4.41, -5.07, 11.26], [-16.16, -12.25, 11.23], [-4.15, -8.58, 11.38], [-1.24, -1.17, 11.42], [-5.82, -3.62, 11.86], [-2.86, -3.82, 11.88], [-5.95, -11.19, 12.1], [-14.77, -11.22, 12.51], [-16.02, -13.74, 12.71], [-12.99, -6.27, 12.9], [-1.52, -2.65, 12.92], [-13.18, -9.84, 12.92], [-13.51, -13.4, 12.94], [-4.7, -5.94, 13.13], [-14.88, -8.58, 13.47], [-11.94, -8.36, 13.63], [-5.7, -1.69, 13.91], [-2.76, -1.47, 14.06], [-12.94, -4.11, 14.4], [-15.89, -11.02, 14.59], [-4.46, -0.21, 14.61], [-4.36, -7.4, 14.61], [-4.65, -3.78, 14.63], [-13.38, -10.68, 14.83], [-14.7, -13.16, 15.13], [-5.88, -13.27, 15.3], [-2.94, -6.3, 15.6], [-5.88, -6.42, 15.77], [-4.56, -8.89, 16.07], [-1.71, -1.43, 16.27], [-13.18, -12.17, 16.28], [-13.28, -4.99, 16.29], [-12.95, -8.55, 16.31], [-4.12, -1.09, 16.5], [-5.7, -3.73, 16.84], [-2.76, -3.51, 16.99], [-14.88, -11.21, 17.27], [-11.94, -10.99, 17.43], [-13.53, -13.63, 17.77], [-4.69, -6.17, 17.96], [-4.36, -9.73, 17.98], [-4.46, -2.55, 17.98], [-15.93, -13.3, 18.0], [-13.08, -5.84, 18.19], [-5.88, -8.31, 18.49], [-14.7, -8.43, 18.66], [-5.88, -1.45, 18.97], [-2.94, -1.57, 19.14], [-4.26, -4.04, 19.44], [-12.99, -10.95, 19.63], [-13.28, -7.32, 19.65], [-1.42, -0.14, 19.66], [-1.75, -3.7, 19.67], [-4.7, -10.61, 19.86], [-14.88, -13.25, 20.21], [-11.94, -13.03, 20.36], [-5.7, -6.37, 20.64], [-2.76, -6.14, 20.79], [-12.94, -8.79, 21.13], [-4.13, -1.32, 21.32], [-4.46, -4.89, 21.34], [-16.12, -12.07, 21.35], [-4.65, -8.45, 21.36], [-1.59, -0.99, 21.54], [-2.85, -3.53, 21.81], [-5.88, -3.58, 22.04], [-14.73, -10.91, 22.34], [-5.9, -11.05, 22.35], [-16.38, -13.49, 22.87], [-13.51, -6.13, 22.93], [-1.52, -2.49, 23.07], [-13.23, -9.67, 22.99], [-12.92, -13.32, 22.94], [-4.08, -5.86, 23.16], [-5.57, -8.53, 23.6], [-14.38, -8.16, 23.77], [-3.23, -1.56, 23.81], [-12.07, -1.14, 24.07], [-13.25, -3.74, 24.78], [-4.6, -10.58, 24.69], [-4.4, -0.13, 24.66], [-4.44, -7.16, 24.75], [-4.32, -3.32, 25.88], [-13.1, -10.52, 25.0], [-5.83, -13.35, 25.8], [-14.53, -13.29, 25.33], [-5.99, -6.13, 25.5], [-2.97, -6.21, 26.03], [-4.16, -8.74, 26.01], [-0.79, -1.29, 26.48], [-13.23, -12.09, 26.16], [-13.14, -5.01, 26.24], [-13.76, -8.47, 26.47], [-4.63, -1.15, 26.41], [-11.7, -4.08, 27.46], [-14.77, -11.14, 27.26], [-6.43, -6.78, 39.48], [-4.18, -7.0, 38.37], [-5.08, -3.14, 38.49], [-4.67, -6.69, 35.9], [-5.03, -3.63, 35.77], [-2.36, -3.42, 35.52], [-5.23, -4.08, 32.95], [-2.6, -3.79, 32.98], [-5.63, -8.31, 32.58], [-3.12, -3.72, 28.76], [-11.18, -4.22, 28.97], [-5.71, -6.31, 29.23], [-9.37, -4.38, 39.48], [-7.12, -4.61, 38.37], [-8.02, -0.74, 38.49], [-7.61, -4.29, 35.9], [-7.97, -1.23, 35.77], [-5.3, -1.03, 35.52], [-8.16, -1.65, 32.89], [-5.53, -1.36, 32.9], [-8.63, -5.82, 32.56], [-5.89, -1.34, 29.7], [-3.34, -1.36, 29.57], [-8.62, -4.2, 28.95], [-12.31, -1.99, 39.48], [-10.06, -2.22, 38.37], [-16.84, -12.72, 38.49], [-10.55, -1.9, 35.9], [-16.79, -13.21, 35.77], [-14.12, -13.0, 35.52], [-17.07, -13.81, 33.1], [-14.47, -13.39, 33.02], [-11.61, -3.52, 32.71], [-14.85, -13.55, 29.63], [-12.35, -13.24, 29.99], [-11.62, -2.1, 30.34], [-9.37, -13.96, 39.48], [-7.12, -14.19, 38.37], [-8.02, -10.32, 38.49], [-7.61, -13.87, 35.9], [-7.97, -10.81, 35.77], [-5.3, -10.61, 35.52], [-8.12, -11.29, 32.87], [-5.54, -11.03, 33.02], [-2.9, -1.19, 32.16], [-5.95, -10.77, 29.27], [-15.24, -11.16, 28.8], [-7.87, -13.75, 28.96], [-12.31, -11.57, 39.48], [-10.06, -11.79, 38.37], [-10.96, -7.93, 38.49], [-10.55, -11.48, 35.9], [-10.91, -8.42, 35.77], [-8.24, -8.21, 35.52], [-11.12, -8.91, 33.04], [-8.5, -8.59, 32.81], [-11.74, -12.91, 32.45], [-8.98, -8.67, 29.98], [-5.07, -8.56, 30.12], [-11.39, -11.52, 28.55], [-15.25, -9.17, 39.48], [-13.0, -9.4, 38.37], [-13.9, -5.53, 38.49], [-13.49, -9.08, 35.9], [-13.85, -6.02, 35.77], [-11.18, -5.82, 35.52], [-14.06, -6.46, 33.02], [-11.44, -6.23, 32.61], [-14.8, -10.89, 32.49], [-12.0, -6.34, 29.95], [-8.08, -6.37, 30.16], [-14.34, -8.93, 29.71]], "relaxed_positions_A": [[-9.8, -3.59, 6.6], [-10.87, -11.04, 6.91], [-7.19, -13.15, 8.02], [-9.77, -5.68, 7.34], [-10.31, -9.65, 8.17], [-10.24, -2.56, 8.17], [-10.97, -13.14, 7.35], [-7.75, -5.82, 8.26], [-8.64, -8.62, 8.22], [-11.67, -8.39, 8.75], [-8.91, -1.34, 8.92], [-11.94, -1.64, 8.6], [-10.38, -4.22, 9.3], [-7.46, -11.25, 9.53], [-7.45, -7.46, 9.44], [-7.33, -0.22, 9.46], [-7.2, -4.06, 9.71], [-9.88, -10.86, 9.71], [-11.35, -13.56, 10.11], [-8.4, -13.09, 10.55], [-9.09, -6.6, 10.65], [-6.23, -6.11, 10.67], [-7.68, -8.91, 11.07], [-10.62, -1.32, 11.33], [-10.29, -5.07, 11.26], [-10.28, -12.25, 11.23], [-10.03, -8.58, 11.38], [-7.12, -1.17, 11.42], [-11.7, -3.62, 11.86], [-8.75, -3.82, 11.88], [-11.83, -11.19, 12.1], [-8.89, -11.22, 12.51], [-10.14, -13.74, 12.71], [-7.11, -6.27, 12.9], [-7.4, -2.65, 12.92], [-7.3, -9.84, 12.92], [-7.63, -13.4, 12.94], [-10.59, -5.94, 13.13], [-9.0, -8.58, 13.47], [-6.06, -8.36, 13.63], [-11.58, -1.69, 13.91], [-8.64, -1.47, 14.06], [-7.06, -4.11, 14.4], [-10.01, -11.02, 14.59], [-10.34, -0.21, 14.61], [-10.24, -7.4, 14.61], [-10.53, -3.78, 14.63], [-7.5, -10.68, 14.83], [-8.82, -13.16, 15.13], [-11.76, -13.27, 15.3], [-8.82, -6.3, 15.6], [-11.76, -6.42, 15.77], [-10.44, -8.89, 16.07], [-7.59, -1.43, 16.27], [-7.3, -12.17, 16.28], [-7.4, -4.99, 16.29], [-7.07, -8.55, 16.31], [-10.0, -1.09, 16.5], [-11.58, -3.73, 16.84], [-8.64, -3.51, 16.99], [-9.0, -11.21, 17.27], [-6.06, -10.99, 17.43], [-7.64, -13.63, 17.77], [-10.57, -6.17, 17.96], [-10.24, -9.73, 17.98], [-10.34, -2.55, 17.98], [-10.05, -13.3, 18.0], [-7.2, -5.84, 18.19], [-11.76, -8.31, 18.49], [-8.82, -8.43, 18.66], [-11.76, -1.45, 18.97], [-8.82, -1.57, 19.14], [-10.14, -4.04, 19.44], [-7.11, -10.95, 19.63], [-7.4, -7.32, 19.65], [-7.3, -0.14, 19.66], [-7.63, -3.7, 19.67], [-10.59, -10.61, 19.86], [-9.0, -13.25, 20.21], [-6.06, -13.03, 20.36], [-11.58, -6.37, 20.64], [-8.64, -6.14, 20.79], [-7.06, -8.79, 21.13], [-10.01, -1.32, 21.32], [-10.34, -4.89, 21.34], [-10.24, -12.07, 21.35], [-10.53, -8.45, 21.36], [-7.43, -1.0, 21.54], [-8.79, -3.47, 21.78], [-11.68, -3.53, 22.18], [-8.89, -10.93, 22.4], [-11.81, -11.12, 22.46], [-10.55, -13.61, 22.74], [-7.64, -6.16, 22.92], [-7.32, -2.5, 23.0], [-7.35, -9.69, 23.0], [-7.03, -13.39, 22.91], [-9.99, -5.85, 23.16], [-11.45, -8.58, 23.56], [-8.57, -8.19, 23.7], [-9.17, -1.55, 23.71], [-6.24, -1.26, 24.21], [-7.83, -3.91, 24.5], [-10.43, -10.65, 24.63], [-10.22, -0.06, 24.76], [-10.27, -7.24, 24.77], [-10.23, -3.41, 24.63], [-7.04, -10.62, 24.93], [-11.71, -13.01, 25.32], [-8.76, -13.19, 25.11], [-12.0, -6.37, 25.5], [-9.05, -6.08, 25.93], [-10.1, -8.8, 26.05], [-6.9, -1.21, 26.58], [-7.51, -12.16, 26.17], [-7.42, -4.98, 26.14], [-8.04, -8.85, 26.85], [-10.38, -1.52, 26.19], [-6.4, -3.36, 26.82], [-8.52, -10.94, 27.28], [-3.92, -3.59, 6.6], [-4.99, -11.04, 6.91], [-13.07, -13.15, 8.02], [-3.89, -5.68, 7.34], [-4.43, -9.65, 8.17], [-4.36, -2.56, 8.17], [-16.85, -13.14, 7.35], [-13.64, -5.82, 8.26], [-14.53, -8.62, 8.22], [-5.79, -8.39, 8.75], [-3.03, -1.34, 8.92], [-6.06, -1.64, 8.6], [-4.5, -4.22, 9.3], [-13.34, -11.25, 9.53], [-13.33, -7.46, 9.44], [-1.45, -0.22, 9.46], [-13.08, -4.06, 9.71], [-15.76, -10.86, 9.71], [-17.23, -13.56, 10.11], [-14.28, -13.09, 10.55], [-3.21, -6.6, 10.65], [-12.11, -6.11, 10.67], [-13.56, -8.91, 11.07], [-4.74, -1.32, 11.33], [-4.41, -5.07, 11.26], [-16.16, -12.25, 11.23], [-4.15, -8.58, 11.38], [-1.24, -1.17, 11.42], [-5.82, -3.62, 11.86], [-2.86, -3.82, 11.88], [-5.95, -11.19, 12.1], [-14.77, -11.22, 12.51], [-16.02, -13.74, 12.71], [-12.99, -6.27, 12.9], [-1.52, -2.65, 12.92], [-13.18, -9.84, 12.92], [-13.51, -13.4, 12.94], [-4.7, -5.94, 13.13], [-14.88, -8.58, 13.47], [-11.94, -8.36, 13.63], [-5.7, -1.69, 13.91], [-2.76, -1.47, 14.06], [-12.94, -4.11, 14.4], [-15.89, -11.02, 14.59], [-4.46, -0.21, 14.61], [-4.36, -7.4, 14.61], [-4.65, -3.78, 14.63], [-13.38, -10.68, 14.83], [-14.7, -13.16, 15.13], [-5.88, -13.27, 15.3], [-2.94, -6.3, 15.6], [-5.88, -6.42, 15.77], [-4.56, -8.89, 16.07], [-1.71, -1.43, 16.27], [-13.18, -12.17, 16.28], [-13.28, -4.99, 16.29], [-12.95, -8.55, 16.31], [-4.12, -1.09, 16.5], [-5.7, -3.73, 16.84], [-2.76, -3.51, 16.99], [-14.88, -11.21, 17.27], [-11.94, -10.99, 17.43], [-13.53, -13.63, 17.77], [-4.69, -6.17, 17.96], [-4.36, -9.73, 17.98], [-4.46, -2.55, 17.98], [-15.93, -13.3, 18.0], [-13.08, -5.84, 18.19], [-5.88, -8.31, 18.49], [-14.7, -8.43, 18.66], [-5.88, -1.45, 18.97], [-2.94, -1.57, 19.14], [-4.26, -4.04, 19.44], [-12.99, -10.95, 19.63], [-13.28, -7.32, 19.65], [-1.42, -0.14, 19.66], [-1.75, -3.7, 19.67], [-4.7, -10.61, 19.86], [-14.88, -13.25, 20.21], [-11.94, -13.03, 20.36], [-5.7, -6.37, 20.64], [-2.76, -6.14, 20.79], [-12.94, -8.79, 21.13], [-4.13, -1.32, 21.32], [-4.46, -4.89, 21.34], [-16.12, -12.07, 21.35], [-4.65, -8.45, 21.36], [-1.6, -0.99, 21.55], [-2.85, -3.53, 21.82], [-5.87, -3.57, 22.04], [-14.75, -10.9, 22.36], [-5.91, -11.05, 22.37], [-16.39, -13.49, 22.88], [-13.51, -6.12, 22.93], [-1.53, -2.48, 23.06], [-13.23, -9.67, 22.98], [-12.93, -13.33, 22.92], [-4.08, -5.89, 23.16], [-5.56, -8.53, 23.6], [-14.35, -8.15, 23.85], [-3.25, -1.56, 23.83], [-12.09, -1.13, 24.08], [-13.27, -3.73, 24.79], [-4.61, -10.57, 24.68], [-4.39, -0.1, 24.68], [-4.45, -7.16, 24.77], [-4.35, -3.3, 25.75], [-13.11, -10.51, 25.0], [-5.84, -13.34, 25.83], [-14.54, -13.28, 25.3], [-6.0, -6.13, 25.52], [-2.99, -6.17, 26.05], [-4.16, -8.74, 26.02], [-0.82, -1.27, 26.43], [-13.25, -12.09, 26.15], [-13.14, -5.01, 26.24], [-13.74, -8.47, 26.4], [-4.62, -1.15, 26.4], [-11.75, -4.07, 27.49], [-14.77, -11.23, 27.34], [-6.28, -6.91, 39.5], [-4.03, -7.14, 38.39], [-4.93, -3.27, 38.52], [-4.52, -6.82, 35.93], [-4.88, -3.76, 35.8], [-2.21, -3.56, 35.54], [-5.19, -4.13, 32.96], [-2.56, -3.86, 32.99], [-5.65, -8.32, 32.65], [-3.17, -3.69, 28.74], [-11.24, -4.18, 29.0], [-5.72, -6.28, 29.29], [-9.22, -4.52, 39.5], [-6.97, -4.74, 38.39], [-7.87, -0.87, 38.52], [-7.46, -4.43, 35.93], [-7.82, -1.37, 35.8], [-5.15, -1.16, 35.54], [-8.08, -1.71, 32.99], [-5.46, -1.43, 32.91], [-8.62, -5.84, 32.61], [-5.89, -1.31, 29.73], [-3.33, -1.35, 29.61], [-8.7, -4.16, 28.97], [-12.16, -2.12, 39.5], [-9.91, -2.35, 38.39], [-16.69, -12.85, 38.52], [-10.4, -2.03, 35.93], [-16.64, -13.34, 35.8], [-13.97, -13.13, 35.54], [-16.97, -13.77, 33.12], [-14.34, -13.41, 32.98], [-11.63, -3.54, 32.72], [-14.86, -13.47, 29.87], [-12.33, -13.21, 30.05], [-11.7, -2.05, 30.39], [-9.22, -14.1, 39.5], [-6.97, -14.32, 38.39], [-7.87, -10.45, 38.52], [-7.46, -14.01, 35.93], [-7.82, -10.95, 35.8], [-5.15, -10.74, 35.54], [-8.07, -11.31, 32.98], [-5.44, -11.05, 33.02], [-2.86, -1.19, 32.19], [-5.97, -10.74, 29.3], [-15.27, -11.15, 28.85], [-7.91, -13.73, 28.98], [-12.16, -11.7, 39.5], [-9.91, -11.93, 38.39], [-10.81, -8.06, 38.52], [-10.4, -11.61, 35.93], [-10.76, -8.55, 35.8], [-8.09, -8.34, 35.54], [-11.01, -8.95, 33.07], [-8.4, -8.64, 32.82], [-11.71, -12.97, 32.52], [-9.02, -8.63, 30.01], [-5.08, -8.54, 30.18], [-11.38, -11.51, 28.59], [-15.1, -9.31, 39.5], [-12.85, -9.53, 38.39], [-13.75, -5.66, 38.52], [-13.34, -9.22, 35.93], [-13.7, -6.16, 35.8], [-11.03, -5.95, 35.54], [-13.99, -6.55, 33.09], [-11.38, -6.28, 32.64], [-14.65, -10.82, 32.72], [-12.07, -6.3, 30.01], [-8.11, -6.32, 30.17], [-14.35, -8.97, 29.81]], "largest_force_eV_per_A": 0.069}, "notes_on_the_results": {"warnings": ["PbZrO₃'s bare levels, and so the dipole, are those of its partly filled plane, and may be far from a real surface's. So may the line-up, where the crystals hardly bond.", "The joined cell has rearranged, moving an atom of Te in SiTe₂ by 1.6 Å, and another search could end elsewhere.", "The crystals have begun to react or mix, and the values include that. These atoms have lost at least half of their shortest bonds to their own crystal, and are bonded to the other: 1 Te of SiTe₂ (from Si to Pb) and 2 Te of SiTe₂ (from Si to Zr).", "Alone, the slab of SiTe₂ has rearranged, moving an atom of Te by 2.3 Å. Its bare levels are that slab's, and the work is measured against it."]}, "run_times": ["structure search with the learned potential PET-MAD and D3 (312 atoms): 1,429 s on 16 vCPUs (AMD EPYC).", "r²SCAN+rVV10 potentials and edges of a bulk crystal in our DFT code (40 atoms): 16 s on 16 vCPUs (Intel Xeon).", "HSE06 band edges of a bulk crystal in our DFT code (40 atoms): 50 s on 60 vCPUs (AMD EPYC).", "r²SCAN+rVV10 relaxation of a slab in our DFT code, 3 runs (72 to 312 atoms): 380 to 2,282 s each on 16 vCPUs (Intel Xeon).", "r²SCAN+rVV10 single point of a slab in our DFT code, 2 runs (240 to 312 atoms): 321 to 732 s each on 60 vCPUs (AMD EPYC, Intel Xeon).", "r²SCAN+rVV10 single point of a slab in our DFT code (72 atoms): 146 s on 16 vCPUs (Intel Xeon)."]}